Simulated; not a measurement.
{"material": "Pbcn BiVO₄(010) on P-3m1 La₂O₃(01-11)", "family": "junctions of semiconductors and insulators", "design": {"substrate": "La2O3", "film": "BiVO4 Pbcn", "fit": 1}, "method": "One abrupt interface between two stoichiometric slabs in vacuum, at 0 K, with the film strained to the substrate. Indices are on the axes of each space group's standard setting. Each crystal was relaxed beforehand in r²SCAN+rVV10 in VASP. The learned potential PET-MAD ranked its faces and endings, and with D3 chose the arrangement, and but for magnetic metals and some other magnets set the film's thinning and inner displacements and each slab's far face, which DFT holds as they are. r²SCAN+rVV10 in our DFT code (PAW, 480 eV, dipole correction) relaxed up to 6 Å on each side of the interface, and the same atoms of each slab alone, for up to three pairs of endings. The values are those of the pair with the highest work of separation less the cost of its two cuts, which is the potential's less what the bare slabs gain in DFT. Band edges are those of the unstrained bulk crystals in HSE06, plus any spin–orbit shift from r²SCAN in VASP, lined up by the atoms' potentials in each slab's middle, and followed to the interface along any field there.", "check_against_measurements": {"summary": "The valence offsets were compared with published measurements on 103 pairs, whatever face was measured, and the conduction offsets on 40, many of them derived from measured gaps. They were 0.91 and 0.93 eV off (root mean square). Half of the valence offsets were within 0.38 eV, but 19 missed by over 1 eV, and the worst by 3.9 eV. Sorted afterwards, those with a face that is said to be made neutral by a partly filled plane, or with a warning of a field, did no better than predicting no change, and those with a gap of over 6 eV were about 1.2 eV off. The work and the dipole are unchecked. About a fifth of the library was added after this comparison: most of its magnets, ordered alloys and semimetals, every crystal of over 24 atoms, and those with Pr, Nd or a noble gas.", "properties": {"valence offset": {"bar": "missed, with a mean error in a change of 0.92 eV, against a bar of 0.35 and 1.76 for predicting no change", "least_change_taken_as_resolved": "0.95 eV"}, "conduction offset": {"bar": "missed, with a mean error in a change of 0.70 eV, against a bar of 0.35 and 1.42 for predicting no change", "least_change_taken_as_resolved": "0.95 eV"}}}, "warnings": ["Nothing tests how far the two crystals would react in time, or whether this interface could be grown. Other faces, endings or oxygen contents can give very different values."], "caution": "Some of these results are doubtful; see the notes after them.", "substrate": {"formula": "La2O3", "space_group": "P-3m1", "lattice_lengths_A": [3.924, 3.924, 6.077], "face": "(01-11)", "cells_in_the_ending": 1, "outer_planes_before_relaxing": "O, LaO at 0.8 Å, La at 1.2 Å, O at 1.9 Å", "on_the_relaxed_bare_face": "each element's outermost atom lies at a depth of 0.0 Å for O and 0.6 Å for La", "hse06_gap_eV": 5.27, "r2scan_rvv10_gap_without_spin_orbit_coupling_eV": 4.18, "spin_orbit_coupling_included": true, "bare_ionisation_energy_eV": 5.92, "bare_electron_affinity_eV": 0.65}, "film": {"formula": "BiVO4", "space_group": "Pbcn", "lattice_lengths_A": [5.014, 11.925, 5.257], "face": "(010)", "cells_in_the_ending": 1, "outer_planes_before_relaxing": "O₂, BiV at 1.0 Å, O₂ at 1.9 Å, O₂ at 2.7 Å", "on_the_relaxed_bare_face": "each element's outermost atom lies at a depth of 0.0 Å for O, 1.0 Å for V and 1.0 Å for Bi", "note": "The lattice lengths are the unstrained crystal's, and the bare levels the strained film's.", "hse06_gap_eV": 3.55, "r2scan_rvv10_gap_without_spin_orbit_coupling_eV": 2.7, "spin_orbit_coupling_included": true, "bare_ionisation_energy_eV": 8.26, "bare_electron_affinity_eV": 4.71}, "fit": "3 cells of BiVO₄(010) on 3 of La₂O₃(01-11), with [10-1] along [1-213], in 82.0 Å² and 249 atoms; the film is strained by +4.1% and −0.4% in the plane and −1.1% along its normal", "values": {"valence_offset_eV": -0.65, "conduction_offset_eV": -2.38, "work_of_separation_J_per_m2": 0.84, "shortest_distance_across_A": 2.17, "interface_dipole_eV": 1.69, "alignment": "staggered (type II), with the lower conduction edge in BiVO₄ and the higher valence edge in La₂O₃"}, "standard_errors": {}, "definitions": {"valence_offset_eV": "The film's valence edge less the substrate's.", "conduction_offset_eV": "The film's conduction edge less the substrate's.", "work_of_separation_J_per_m2": "The energy to part the interface into two relaxed slabs, with the film still strained.", "shortest_distance_across_A": "The shortest distance between an atom of the substrate and one of the film.", "interface_dipole_eV": "How far joining raises the film's levels against the substrate's, from where a common vacuum level puts them."}, "search": ["the learned potential PET-MAD, with D3's dispersion, relaxed 32 placings, and has a work of separation of 0.96 J/m² for this one", "La₂O₃ ends, before relaxing and in one cell of its face, in O, LaO at 0.8 Å, La at 1.2 Å, O at 1.9 Å", "BiVO₄ ends, before relaxing and in one cell of its face, in O₂, BiV at 1.0 Å, O₂ at 1.9 Å, O₂ at 2.7 Å"], "other_endings": [], "bonding": "shortest distance across 2.17 Å (Bi–O, the film's atom first); contacts within 1.17 times their covalent radii and 0.7 Å of both atoms' shortest: Bi–O 2.4 per nm² at 2.17 Å, O–La 8.5 per nm² at 2.53–3.01 Å", "structure": {"cell_A": [[-1.962, 6.963, 0.0], [-11.772, 0.0, 0.0], [0.0, 0.0, 57.6]], "symbols": "O La O La O O La O La O O La O La O O La O La O O La O La O O La O La O O La O La O O La O La O O La O La O O La O La O O La O La O O La O La O O La O La O O La O La O O La O La O O La O La O O La O La O O La O La O O La O La O O La O La O O La O La O O O Bi V O O O O V Bi O O O O Bi V O O O O V Bi O O O O Bi V O O O O V Bi O O O O Bi V O O O O V Bi O O O O Bi V O O O O V Bi O O O O Bi V O O O O V Bi O O O O Bi V O O O O V Bi O O O O Bi V O O O O V Bi O O O O Bi V O O O O V Bi O O O O Bi V O O O O V Bi O O O O Bi V O O O O V Bi O O O O Bi V O O O O V Bi O O", "substrate_atoms": 105, "positions_from_the_learned_potential_A": [[-5.89, 5.97, 7.08], [-3.93, 4.84, 7.66], [-5.88, 2.83, 8.09], [-3.93, 1.05, 8.22], [-7.85, 6.9, 8.87], [-3.92, 4.35, 9.94], [-5.89, 3.18, 10.56], [-3.93, 1.31, 10.77], [-3.92, 6.43, 11.15], [-5.88, 5.31, 11.79], [-5.89, 2.65, 12.89], [-3.92, 1.53, 13.55], [-3.92, 6.63, 13.81], [-5.89, 4.78, 14.08], [-3.92, 3.65, 14.74], [-3.92, 0.99, 15.85], [-3.92, 6.83, 16.52], [-5.89, 4.98, 16.78], [-3.92, 3.12, 17.04], [-5.89, 1.99, 17.71], [-3.92, 6.3, 18.82], [-5.89, 5.17, 19.49], [-3.92, 3.32, 19.75], [-5.89, 1.46, 20.01], [-3.92, 0.34, 20.68], [-5.86, 4.69, 21.75], [-3.97, 3.54, 22.54], [-5.83, 1.78, 22.54], [-5.91, 6.85, 22.94], [-3.96, 5.67, 23.69], [-3.93, 3.15, 24.93], [-5.91, 2.06, 25.76], [-7.7, 0.4, 25.38], [-3.87, 5.22, 26.02], [-5.96, 4.48, 26.91], [-1.96, 5.97, 7.08], [-11.78, 4.84, 7.66], [-1.96, 2.83, 8.09], [-11.77, 1.05, 8.22], [-3.92, 6.9, 8.87], [-11.77, 4.35, 9.94], [-1.96, 3.18, 10.56], [-11.77, 1.31, 10.77], [-11.77, 6.43, 11.15], [-1.96, 5.31, 11.79], [-1.96, 2.65, 12.89], [-11.77, 1.53, 13.55], [-11.77, 6.63, 13.81], [-1.96, 4.78, 14.08], [-11.77, 3.65, 14.74], [-11.77, 0.99, 15.85], [-11.77, 6.83, 16.52], [-1.96, 4.98, 16.78], [-11.77, 3.12, 17.04], [-1.96, 1.99, 17.71], [-11.77, 6.3, 18.82], [-1.96, 5.17, 19.49], [-11.77, 3.32, 19.75], [-1.96, 1.46, 20.01], [-11.77, 0.34, 20.68], [-1.98, 4.65, 21.79], [-11.78, 3.5, 22.45], [-2.04, 1.7, 22.78], [-1.97, 6.73, 23.04], [-11.78, 5.56, 23.62], [-11.89, 2.88, 24.72], [-2.03, 1.72, 25.38], [-4.06, 0.3, 25.38], [-11.91, 4.96, 25.92], [-1.87, 3.5, 26.91], [-9.81, 5.97, 7.08], [-7.85, 4.84, 7.66], [-9.81, 2.83, 8.09], [-7.85, 1.05, 8.22], [-11.77, 6.9, 8.87], [-7.85, 4.35, 9.94], [-9.81, 3.18, 10.56], [-7.85, 1.31, 10.77], [-7.85, 6.43, 11.15], [-9.81, 5.31, 11.79], [-9.81, 2.65, 12.89], [-7.85, 1.53, 13.55], [-7.85, 6.63, 13.81], [-9.81, 4.78, 14.08], [-7.85, 3.65, 14.74], [-7.85, 0.99, 15.85], [-7.85, 6.83, 16.52], [-9.81, 4.98, 16.78], [-7.85, 3.12, 17.04], [-9.81, 1.99, 17.71], [-7.85, 6.3, 18.82], [-9.81, 5.17, 19.49], [-7.85, 3.32, 19.75], [-9.81, 1.46, 20.01], [-7.85, 0.34, 20.68], [-9.83, 4.61, 21.74], [-7.8, 3.54, 22.45], [-9.74, 1.72, 22.86], [-9.85, 6.79, 22.98], [-7.87, 5.69, 23.48], [-7.58, 3.19, 24.76], [-9.68, 2.05, 25.36], [-1.97, 6.74, 25.5], [-7.89, 5.46, 25.77], [-9.78, 4.23, 25.87], [-3.58, 1.77, 50.52], [-1.24, 3.1, 50.34], [-10.91, 3.56, 49.43], [-2.54, 2.43, 49.48], [-3.39, 3.78, 48.6], [-1.89, 1.06, 48.51], [-12.28, 3.39, 47.71], [-2.07, 6.08, 47.74], [-13.06, 4.76, 46.86], [-12.08, 1.22, 46.81], [-11.92, 5.4, 45.83], [-2.46, 4.1, 45.87], [-12.2, 2.56, 44.54], [-4.81, 2.26, 44.54], [-13.08, 4.73, 43.62], [-12.1, 1.25, 43.48], [-1.9, 1.06, 42.66], [-3.33, 3.75, 42.66], [-2.02, 6.07, 41.84], [-12.37, 3.39, 41.84], [-10.79, 3.57, 41.02], [-2.62, 2.42, 40.88], [-3.5, 4.58, 39.96], [-10.88, 4.88, 39.96], [-3.75, 1.75, 38.66], [-1.48, 3.08, 38.66], [-10.8, 3.57, 37.72], [-2.62, 2.41, 37.62], [-3.35, 3.77, 36.73], [-1.89, 1.05, 36.73], [-12.35, 3.37, 35.99], [-2.05, 6.09, 35.98], [-13.08, 4.73, 35.09], [-12.1, 1.24, 34.99], [-11.95, 5.39, 34.06], [-2.45, 4.06, 34.06], [-12.35, 2.48, 32.61], [-4.78, 2.24, 32.79], [-1.34, 4.69, 31.93], [-0.35, 1.14, 31.62], [-1.9, 0.89, 30.74], [-3.29, 3.74, 30.97], [-1.99, 6.27, 30.04], [-12.41, 3.39, 29.9], [-10.77, 3.59, 29.11], [-2.52, 2.81, 28.93], [-3.49, 4.8, 28.47], [-10.98, 5.05, 28.26], [-8.16, 4.09, 50.52], [-5.82, 5.42, 50.34], [-3.72, 5.88, 49.43], [-7.12, 4.75, 49.48], [-7.97, 6.1, 48.6], [-6.46, 3.38, 48.51], [-5.08, 5.71, 47.71], [-4.68, 1.44, 47.74], [-3.91, 0.12, 46.86], [-4.88, 3.54, 46.81], [-2.77, 0.76, 45.83], [-7.03, 6.42, 45.87], [-5.0, 4.88, 44.54], [-9.39, 4.58, 44.54], [-3.92, 0.09, 43.62], [-4.91, 3.57, 43.48], [-6.48, 3.38, 42.66], [-7.91, 6.07, 42.66], [-4.64, 1.43, 41.84], [-5.18, 5.71, 41.84], [-3.6, 5.89, 41.02], [-7.2, 4.74, 40.88], [-8.08, 6.9, 39.96], [-1.73, 0.24, 39.96], [-8.33, 4.07, 38.66], [-6.06, 5.4, 38.66], [-3.61, 5.89, 37.72], [-7.19, 4.73, 37.62], [-7.93, 6.09, 36.73], [-6.47, 3.37, 36.73], [-5.16, 5.69, 35.99], [-4.66, 1.45, 35.98], [-3.93, 0.09, 35.09], [-4.91, 3.56, 34.99], [-2.79, 0.75, 34.06], [-7.03, 6.38, 34.06], [-5.02, 4.87, 32.74], [-9.36, 4.6, 32.67], [-4.0, 0.1, 31.84], [-4.88, 3.55, 31.73], [-6.46, 3.39, 30.94], [-7.88, 6.09, 30.91], [-4.76, 1.41, 30.05], [-5.27, 5.82, 29.97], [-3.64, 6.29, 29.3], [-6.87, 4.59, 28.98], [-7.88, 6.6, 28.17], [-1.84, 0.38, 28.01], [-12.74, 6.41, 50.52], [-8.44, 0.78, 50.34], [-6.34, 1.24, 49.43], [-9.73, 0.11, 49.48], [-10.59, 1.46, 48.6], [-11.04, 5.7, 48.51], [-7.7, 1.07, 47.71], [-9.26, 3.76, 47.74], [-8.48, 2.44, 46.86], [-9.46, 5.87, 46.81], [-7.34, 3.08, 45.83], [-9.65, 1.78, 45.87], [-7.62, 0.24, 44.54], [-2.2, 6.9, 44.54], [-8.5, 2.41, 43.62], [-9.49, 5.89, 43.48], [-11.06, 5.7, 42.66], [-10.53, 1.43, 42.66], [-9.22, 3.75, 41.84], [-7.79, 1.07, 41.84], [-6.21, 1.25, 41.02], [-9.81, 0.1, 40.88], [-10.7, 2.26, 39.96], [-6.31, 2.56, 39.96], [-12.91, 6.39, 38.66], [-8.67, 0.76, 38.66], [-6.22, 1.25, 37.72], [-9.81, 0.09, 37.62], [-10.55, 1.45, 36.73], [-11.04, 5.69, 36.73], [-7.77, 1.05, 35.99], [-9.24, 3.77, 35.98], [-8.51, 2.41, 35.09], [-9.49, 5.89, 34.99], [-7.37, 3.07, 34.06], [-9.64, 1.74, 34.06], [-7.61, 0.25, 32.77], [-2.16, 6.85, 32.72], [-8.49, 2.56, 31.89], [-9.47, 5.98, 31.67], [-11.15, 5.75, 30.95], [-10.5, 1.48, 30.9], [-9.28, 3.73, 29.98], [-7.77, 0.84, 30.13], [-6.2, 0.94, 29.24], [-9.77, 0.11, 29.32], [-10.59, 2.37, 27.99], [-6.52, 2.21, 28.18]], "relaxed_positions_A": [[-5.89, 5.97, 7.08], [-3.93, 4.84, 7.66], [-5.88, 2.83, 8.09], [-3.93, 1.05, 8.22], [-7.85, 6.9, 8.87], [-3.92, 4.35, 9.94], [-5.89, 3.18, 10.56], [-3.93, 1.31, 10.77], [-3.92, 6.43, 11.15], [-5.88, 5.31, 11.79], [-5.89, 2.65, 12.89], [-3.92, 1.53, 13.55], [-3.92, 6.63, 13.81], [-5.89, 4.78, 14.08], [-3.92, 3.65, 14.74], [-3.92, 0.99, 15.85], [-3.92, 6.83, 16.52], [-5.89, 4.98, 16.78], [-3.92, 3.12, 17.04], [-5.89, 1.99, 17.71], [-3.92, 6.3, 18.82], [-5.89, 5.17, 19.49], [-3.92, 3.32, 19.75], [-5.89, 1.46, 20.01], [-3.92, 0.34, 20.68], [-5.86, 4.6, 21.77], [-3.95, 3.48, 22.55], [-5.83, 1.68, 22.76], [-5.91, 6.76, 22.96], [-3.94, 5.61, 23.71], [-3.92, 3.09, 24.98], [-5.9, 1.92, 25.62], [-7.74, 0.23, 25.44], [-3.89, 5.19, 26.04], [-5.96, 4.4, 26.99], [-1.96, 5.97, 7.08], [-11.78, 4.84, 7.66], [-1.96, 2.83, 8.09], [-11.77, 1.05, 8.22], [-3.92, 6.9, 8.87], [-11.77, 4.35, 9.94], [-1.96, 3.18, 10.56], [-11.77, 1.31, 10.77], [-11.77, 6.43, 11.15], [-1.96, 5.31, 11.79], [-1.96, 2.65, 12.89], [-11.77, 1.53, 13.55], [-11.77, 6.63, 13.81], [-1.96, 4.78, 14.08], [-11.77, 3.65, 14.74], [-11.77, 0.99, 15.85], [-11.77, 6.83, 16.52], [-1.96, 4.98, 16.78], [-11.77, 3.12, 17.04], [-1.96, 1.99, 17.71], [-11.77, 6.3, 18.82], [-1.96, 5.17, 19.49], [-11.77, 3.32, 19.75], [-1.96, 1.46, 20.01], [-11.77, 0.34, 20.68], [-1.98, 4.59, 21.8], [-11.78, 3.45, 22.46], [-2.05, 1.64, 22.85], [-1.95, 6.68, 23.04], [-11.77, 5.51, 23.65], [-11.88, 2.84, 24.76], [-2.01, 1.67, 25.41], [-3.99, 0.16, 25.42], [-11.86, 4.92, 25.94], [-1.84, 3.47, 26.99], [-9.81, 5.97, 7.08], [-7.85, 4.84, 7.66], [-9.81, 2.83, 8.09], [-7.85, 1.05, 8.22], [-11.77, 6.9, 8.87], [-7.85, 4.35, 9.94], [-9.81, 3.18, 10.56], [-7.85, 1.31, 10.77], [-7.85, 6.43, 11.15], [-9.81, 5.31, 11.79], [-9.81, 2.65, 12.89], [-7.85, 1.53, 13.55], [-7.85, 6.63, 13.81], [-9.81, 4.78, 14.08], [-7.85, 3.65, 14.74], [-7.85, 0.99, 15.85], [-7.85, 6.83, 16.52], [-9.81, 4.98, 16.78], [-7.85, 3.12, 17.04], [-9.81, 1.99, 17.71], [-7.85, 6.3, 18.82], [-9.81, 5.17, 19.49], [-7.85, 3.32, 19.75], [-9.81, 1.46, 20.01], [-7.85, 0.34, 20.68], [-9.83, 4.55, 21.76], [-7.81, 3.47, 22.46], [-9.76, 1.64, 22.91], [-9.83, 6.73, 22.98], [-7.87, 5.6, 23.54], [-7.64, 3.08, 24.81], [-9.72, 1.92, 25.42], [-1.96, 6.72, 25.54], [-7.92, 5.32, 25.82], [-9.78, 4.07, 26.08], [-3.61, 1.68, 50.58], [-1.26, 3.01, 50.39], [-10.94, 3.47, 49.49], [-2.56, 2.34, 49.54], [-3.42, 3.69, 48.66], [-1.91, 0.96, 48.57], [-12.3, 3.29, 47.77], [-2.09, 5.99, 47.8], [-13.08, 4.67, 46.92], [-12.1, 1.13, 46.87], [-11.94, 5.31, 45.89], [-2.48, 4.0, 45.93], [-12.22, 2.47, 44.6], [-4.83, 2.17, 44.6], [-13.1, 4.64, 43.68], [-12.12, 1.16, 43.54], [-1.92, 0.97, 42.72], [-3.36, 3.66, 42.72], [-2.05, 5.98, 41.9], [-12.39, 3.3, 41.9], [-10.81, 3.48, 41.08], [-2.64, 2.33, 40.94], [-3.53, 4.49, 40.02], [-10.91, 4.79, 40.02], [-3.77, 1.65, 38.72], [-1.5, 2.98, 38.72], [-10.82, 3.48, 37.78], [-2.64, 2.32, 37.68], [-3.37, 3.67, 36.79], [-1.91, 0.96, 36.79], [-12.37, 3.28, 36.05], [-2.07, 6.0, 36.04], [-13.11, 4.64, 35.15], [-12.12, 1.15, 35.05], [-11.97, 5.3, 34.12], [-2.47, 3.97, 34.12], [-12.39, 2.37, 32.7], [-4.8, 2.15, 32.89], [-1.39, 4.57, 31.94], [-0.4, 1.03, 31.7], [-1.92, 0.75, 30.81], [-3.34, 3.66, 31.03], [-2.01, 6.13, 30.12], [-12.47, 3.3, 29.98], [-10.81, 3.48, 29.2], [-2.53, 2.76, 28.92], [-3.54, 4.73, 28.51], [-11.02, 4.92, 28.34], [-8.18, 4.0, 50.58], [-5.84, 5.33, 50.39], [-3.74, 5.79, 49.49], [-7.14, 4.66, 49.54], [-7.99, 6.01, 48.66], [-6.49, 3.28, 48.57], [-5.1, 5.62, 47.77], [-4.7, 1.35, 47.8], [-3.93, 0.03, 46.92], [-4.9, 3.45, 46.87], [-2.79, 0.67, 45.89], [-7.06, 6.33, 45.93], [-5.02, 4.79, 44.6], [-9.41, 4.49, 44.6], [-3.94, -0.01, 43.68], [-4.93, 3.48, 43.54], [-6.5, 3.29, 42.72], [-7.93, 5.98, 42.72], [-4.66, 1.34, 41.9], [-5.2, 5.62, 41.9], [-3.62, 5.8, 41.08], [-7.22, 4.65, 40.94], [-8.1, 6.81, 40.02], [-1.75, 0.14, 40.02], [-8.35, 3.97, 38.72], [-6.08, 5.3, 38.72], [-3.63, 5.8, 37.78], [-7.22, 4.64, 37.68], [-7.95, 6.0, 36.79], [-6.49, 3.28, 36.79], [-5.18, 5.6, 36.05], [-4.68, 1.35, 36.04], [-3.95, -0.01, 35.15], [-4.93, 3.47, 35.05], [-2.81, 0.66, 34.12], [-7.05, 6.29, 34.12], [-5.05, 4.78, 32.85], [-9.4, 4.5, 32.78], [-4.06, -0.02, 31.86], [-4.91, 3.45, 31.83], [-6.49, 3.29, 31.04], [-7.94, 5.98, 30.99], [-4.81, 1.28, 30.12], [-5.31, 5.73, 30.01], [-3.66, 6.21, 29.36], [-6.84, 4.47, 28.98], [-7.9, 6.4, 28.25], [-1.84, 0.32, 28.08], [-12.76, 6.32, 50.58], [-8.46, 0.69, 50.39], [-6.36, 1.14, 49.49], [-9.75, 0.02, 49.54], [-10.61, 1.37, 48.66], [-11.06, 5.61, 48.57], [-7.72, 0.97, 47.77], [-9.28, 3.67, 47.8], [-8.51, 2.35, 46.92], [-9.48, 5.77, 46.87], [-7.37, 2.99, 45.89], [-9.67, 1.68, 45.93], [-7.64, 0.14, 44.6], [-2.22, 6.81, 44.6], [-8.52, 2.32, 43.68], [-9.51, 5.8, 43.54], [-11.08, 5.61, 42.72], [-10.55, 1.34, 42.72], [-9.24, 3.66, 41.9], [-7.81, 0.97, 41.9], [-6.24, 1.16, 41.08], [-9.83, 0.0, 40.94], [-10.72, 2.17, 40.02], [-6.33, 2.47, 40.02], [-12.93, 6.3, 38.72], [-8.69, 0.66, 38.72], [-6.24, 1.16, 37.78], [-9.83, -0.0, 37.68], [-10.57, 1.35, 36.79], [-11.06, 5.6, 36.79], [-7.8, 0.96, 36.05], [-9.26, 3.68, 36.04], [-8.53, 2.32, 35.15], [-9.51, 5.79, 35.05], [-7.39, 2.98, 34.12], [-9.66, 1.65, 34.12], [-7.64, 0.14, 32.87], [-2.2, 6.75, 32.82], [-8.49, 2.47, 31.9], [-9.51, 5.86, 31.76], [-11.18, 5.67, 31.02], [-10.56, 1.35, 30.97], [-9.34, 3.63, 30.11], [-7.8, 0.78, 30.16], [-6.22, 0.8, 29.26], [-9.81, 0.01, 29.39], [-10.63, 2.24, 28.11], [-6.49, 2.02, 28.15]], "largest_force_eV_per_A": 0.074}, "notes_on_the_results": {"known_limit": "Pbcn BiVO₄'s gap here, which adds spin–orbit shifts from r²SCAN in VASP to HSE06's edges at a set of k-points, is probably wider than HSE06's own. ", "warnings": ["The slab of BiVO₄ carries a field, by which its levels are put 0.13 eV lower at the interface than in its middle. The values are less sure for that."]}, "run_times": ["structure search with the learned potential PET-MAD and D3 (249 atoms): 683 s on 16 vCPUs (AMD EPYC).", "r²SCAN+rVV10 potentials and edges of a bulk crystal in our DFT code, 2 runs (5 to 24 atoms): 6 to 9 s each on 16 vCPUs (AMD EPYC).", "HSE06 band edges of a bulk crystal in our DFT code (5 atoms): 7 s on 16 vCPUs (AMD EPYC).", "HSE06 band edges of a bulk crystal in our DFT code (24 atoms): 12 s on 60 vCPUs (AMD EPYC).", "r²SCAN+rVV10 relaxation of a slab in our DFT code, 3 runs (105 to 249 atoms): 104 to 1,459 s each on 16 vCPUs (AMD EPYC, Intel Xeon).", "r²SCAN+rVV10 single point of a slab in our DFT code, 3 runs (105 to 249 atoms): 37 to 506 s each on 16 vCPUs (AMD EPYC, Intel Xeon)."]}